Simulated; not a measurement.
{"material": "P4/nmm BiOF(001) on F-43m TiCoSb(100)", "family": "junctions of semiconductors and insulators", "design": {"substrate": "TiCoSb", "film": "BiOF", "fit": 1}, "method": "One abrupt interface between two stoichiometric slabs in vacuum, at 0 K, with the film strained to the substrate. Indices are on the axes of each space group's standard setting. Each crystal was relaxed beforehand in r²SCAN+rVV10 in VASP. The learned potential PET-MAD ranked its faces and endings, and with D3 chose the arrangement, and but for magnetic metals and some other magnets set the film's thinning and inner displacements and each slab's far face, which DFT holds as they are. r²SCAN+rVV10 in our DFT code (PAW, 480 eV, dipole correction) relaxed up to 6 Å on each side of the interface, and the same atoms of each slab alone, for up to three pairs of endings. The values are those of the pair with the highest work of separation less the cost of its two cuts, which is the potential's less what the bare slabs gain in DFT. Band edges are those of the unstrained bulk crystals in HSE06, plus any spin–orbit shift, lined up by the atoms' potentials in each slab's middle, and followed to the interface along any field there. The spin–orbit shifts of BiOF are HSE06's own, on that build. They're how far the whole zone's edges move, against the mean potential, when the coupling is turned on. The spin–orbit shifts of TiCoSb are from r²SCAN in VASP.", "check_against_measurements": {"summary": "The valence offsets were compared with published measurements on 103 pairs, whatever face was measured, and the conduction offsets on 40, many of them derived from measured gaps. They were 0.91 and 0.93 eV off (root mean square). Half of the valence offsets were within 0.38 eV, but 19 missed by over 1 eV, and the worst by 3.9 eV. Sorted afterwards, those with a face that is said to be made neutral by a partly filled plane, or with a warning of a field, did no better than predicting no change, and those with a gap of over 6 eV were about 1.2 eV off. The work and the dipole are unchecked. About a fifth of the library was added after this comparison: most of its magnets, ordered alloys and semimetals, every crystal of over 24 atoms, and those with Pr, Nd or a noble gas.", "properties": {"valence offset": {"bar": "missed, with a mean error in a change of 0.92 eV, against a bar of 0.35 and 1.76 for predicting no change", "least_change_taken_as_resolved": "0.95 eV"}, "conduction offset": {"bar": "missed, with a mean error in a change of 0.70 eV, against a bar of 0.35 and 1.42 for predicting no change", "least_change_taken_as_resolved": "0.95 eV"}}}, "known_limit": "Our DFT code often warns that a k-mesh, which is shifted off Γ, lacks the crystal's symmetry. For 107 bulk crystals with that warning, the HSE06 gaps were within 0.1 eV of VASP's. Its effect on the slabs is untested.", "warnings": ["Nothing tests how far the two crystals would react in time, or whether this interface could be grown. Other faces, endings or oxygen contents can give very different values."], "caution": "Some of these results are doubtful; see the notes after them.", "substrate": {"formula": "TiCoSb", "space_group": "F-43m", "lattice_lengths_A": [5.84, 5.84, 5.84], "face": "(100)", "cells_in_the_ending": 2, "outer_planes_before_relaxing": "Co, Ti₂Sb₂ at 1.5 Å, Co₂ at 2.9 Å", "on_the_relaxed_bare_face": "each element's outermost atom lies at a depth of 0.0 Å for Co, 1.0 Å for Sb and 1.2 Å for Ti", "hse06_gap_eV": 1.4, "r2scan_rvv10_gap_without_spin_orbit_coupling_eV": 1.21, "spin_orbit_coupling_included": true, "bare_ionisation_energy_eV": 4.64, "bare_electron_affinity_eV": 3.24}, "film": {"formula": "BiOF", "space_group": "P4/nmm", "lattice_lengths_A": [3.729, 3.729, 6.179], "face": "(001)", "cells_in_the_ending": 1, "outer_planes_before_relaxing": "F, Bi at 0.8 Å, O₂ at 2.1 Å", "on_the_relaxed_bare_face": "each element's outermost atom lies at a depth of 0.0 Å for F, 0.8 Å for Bi and 2.1 Å for O", "note": "The lattice lengths are the unstrained crystal's, and the bare levels the strained film's.", "hse06_gap_eV": 4.09, "r2scan_rvv10_gap_without_spin_orbit_coupling_eV": 3.78, "spin_orbit_coupling_included": true, "bare_ionisation_energy_eV": 7.51, "bare_electron_affinity_eV": 3.42}, "fit": "5 cells of BiOF(001) on 4 of TiCoSb(100), with [2-10] along [01-1], in 68.2 Å² and 186 atoms; the film is strained by −1.0% and −1.0% in the plane and +1.4% along its normal", "values": {"valence_offset_eV": -2.96, "conduction_offset_eV": -0.28, "work_of_separation_J_per_m2": 1.02, "shortest_distance_across_A": 2.05, "interface_dipole_eV": -0.1, "alignment": "staggered (type II), with the lower conduction edge in BiOF and the higher valence edge in TiCoSb"}, "standard_errors": {}, "definitions": {"valence_offset_eV": "The film's valence edge less the substrate's.", "conduction_offset_eV": "The film's conduction edge less the substrate's.", "work_of_separation_J_per_m2": "The energy to part the interface into two relaxed slabs, with the film still strained.", "shortest_distance_across_A": "The shortest distance between an atom of the substrate and one of the film.", "interface_dipole_eV": "How far joining raises the film's levels against the substrate's, from where a common vacuum level puts them."}, "search": ["the learned potential PET-MAD, with D3's dispersion, relaxed 32 placings, and has a work of separation of 0.96 J/m² for this one", "TiCoSb(100) is made neutral by a partly filled outer plane, and ends, before relaxing and in 2 cells of its face, in Co, Ti₂Sb₂ at 1.5 Å, Co₂ at 2.9 Å", "BiOF ends, before relaxing and in one cell of its face, in F, Bi at 0.8 Å, O₂ at 2.1 Å"], "other_endings": [], "bonding": "shortest distance across 2.05 Å (F–Ti, the film's atom first); contacts within 1.17 times their covalent radii and 0.7 Å of both atoms' shortest: F–Ti 2.9 per nm² at 2.05 Å, Bi–Co 2.9 per nm² at 2.56 Å", "structure": {"cell_A": [[0.0, 8.258, 0.0], [-8.258, 0.0, 0.0], [0.0, 0.0, 56.0]], "symbols": "Co Ti Sb Ti Sb Co Co Ti Sb Ti Sb Co Co Ti Sb Ti Sb Co Co Ti Sb Ti Sb Co Co Ti Sb Ti Sb Co Co Ti Sb Ti Sb Co Co Ti Sb Ti Sb Co Co Ti Sb Ti Sb Co Co Ti Sb Ti Sb Co Co Ti Sb Ti Sb Co Co Ti Sb Ti Sb Co Co Ti Sb Ti Sb Co Co Ti Sb Ti Sb Co Co Ti Sb Ti Sb Co Co Ti Sb Ti Sb Co Co Ti Sb Ti Sb Co F Bi O O Bi F F Bi O O Bi F F Bi O O Bi F F Bi O O Bi F F Bi O O Bi F F Bi O O Bi F F Bi O O Bi F F Bi O O Bi F F Bi O O Bi F F Bi O O Bi F F Bi O O Bi F F Bi O O Bi F F Bi O O Bi F F Bi O O Bi F F Bi O O Bi F", "substrate_atoms": 96, "positions_from_the_learned_potential_A": [[-8.26, 6.2, 7.46], [-1.87, 6.2, 8.75], [-0.0, 3.93, 8.5], [-2.26, 2.07, 8.74], [-0.0, 0.21, 8.49], [-2.07, 4.13, 10.09], [-6.19, 4.13, 10.09], [-8.26, 0.0, 11.5], [-2.07, 2.06, 11.57], [-8.26, 4.13, 11.5], [-2.06, 6.19, 11.57], [-8.26, 6.19, 12.99], [-8.26, 2.06, 12.99], [-2.06, 6.19, 14.45], [0.0, 4.13, 14.45], [-2.06, 2.06, 14.45], [0.0, 0.0, 14.45], [-2.06, 4.13, 15.91], [-6.19, 4.13, 15.91], [-0.0, 0.0, 17.37], [-2.06, 2.06, 17.37], [0.0, 4.13, 17.37], [-2.06, 6.19, 17.37], [0.0, 6.19, 18.83], [0.0, 2.06, 18.83], [-6.19, 2.06, 20.29], [0.0, 4.13, 20.29], [-2.06, 2.06, 20.29], [0.0, 0.0, 20.29], [-2.06, 4.13, 21.75], [-6.19, 4.13, 21.75], [-0.0, 0.0, 23.21], [-2.06, 2.06, 23.21], [0.0, 4.13, 23.21], [-6.19, 2.06, 23.21], [0.0, 6.19, 24.67], [0.0, 2.06, 24.67], [-6.19, 2.06, 26.13], [-8.26, 4.13, 26.12], [-6.19, 6.2, 26.13], [-0.0, 8.26, 26.09], [-2.07, 4.13, 27.58], [-6.19, 4.13, 27.62], [-0.02, 0.07, 28.94], [-2.2, 2.06, 29.07], [-8.25, 4.05, 29.02], [-6.07, 2.02, 29.08], [-0.02, 1.87, 30.22], [-4.13, 2.07, 7.46], [-6.0, 2.07, 8.75], [-4.13, 8.06, 8.5], [-6.39, 6.2, 8.74], [-4.13, 4.34, 8.49], [-6.19, 0.0, 10.09], [-2.07, 0.0, 10.09], [-4.13, 4.13, 11.5], [-6.2, 6.19, 11.57], [-4.13, 0.0, 11.5], [-6.19, 2.06, 11.57], [-4.13, 2.06, 12.99], [-4.13, 6.19, 12.99], [-6.19, 2.06, 14.45], [-4.13, 0.0, 14.45], [-6.19, 6.19, 14.45], [-4.13, 4.13, 14.45], [-6.19, 0.0, 15.91], [-2.06, 0.0, 15.91], [-4.13, 4.13, 17.37], [-6.19, 6.19, 17.37], [-4.13, 0.0, 17.37], [-6.19, 2.06, 17.37], [-4.13, 2.06, 18.83], [-4.13, 6.19, 18.83], [-2.06, 6.19, 20.29], [-4.13, 0.0, 20.29], [-6.19, 6.19, 20.29], [-4.13, 4.13, 20.29], [-6.19, 0.0, 21.75], [-2.06, 0.0, 21.75], [-4.13, 4.13, 23.21], [-6.19, 6.19, 23.21], [-4.13, 0.0, 23.21], [-2.06, 6.19, 23.21], [-4.13, 2.06, 24.67], [-4.13, 6.19, 24.67], [-2.07, 6.19, 26.12], [-4.13, 8.26, 26.09], [-2.06, 2.06, 26.12], [-4.13, 4.13, 26.12], [-6.19, 0.0, 27.53], [-2.07, 0.0, 27.54], [-4.14, 4.21, 29.02], [-6.33, 6.24, 29.08], [-4.12, 8.19, 28.95], [-1.93, 6.2, 29.07], [-4.12, 6.37, 30.22], [-1.93, 4.23, 48.54], [-1.33, 6.53, 47.73], [-2.92, 5.76, 46.42], [-0.44, 4.94, 46.41], [-2.11, 4.1, 45.11], [-1.21, 6.6, 44.24], [-2.06, 4.12, 42.32], [-1.23, 6.6, 41.47], [-2.89, 5.77, 40.16], [-0.41, 4.94, 40.16], [-2.06, 4.12, 38.85], [-1.23, 6.59, 37.99], [-2.07, 4.09, 35.99], [-1.32, 6.6, 35.24], [-2.9, 5.74, 33.85], [-0.4, 4.96, 33.83], [-2.06, 4.12, 32.61], [-0.83, 6.84, 31.81], [-6.89, 5.88, 48.54], [-6.29, 8.18, 47.73], [-7.88, 7.41, 46.42], [-5.39, 6.59, 46.41], [-7.07, 5.76, 45.11], [-6.17, 8.26, 44.24], [-7.02, 5.77, 42.32], [-6.19, 8.25, 41.47], [-7.84, 7.42, 40.16], [-5.37, 6.6, 40.16], [-7.02, 5.77, 38.85], [-6.19, 8.25, 37.99], [-7.01, 5.64, 36.02], [-6.2, 8.25, 35.26], [-7.83, 7.44, 33.99], [-5.35, 6.6, 33.98], [-7.03, 5.9, 32.59], [-6.21, 8.24, 31.99], [-0.28, 0.93, 48.54], [-7.94, 3.23, 47.73], [-1.27, 2.46, 46.42], [-7.04, 1.63, 46.41], [-0.46, 0.8, 45.11], [-7.82, 3.3, 44.24], [-0.41, 0.81, 42.32], [-7.84, 3.29, 41.47], [-1.24, 2.47, 40.16], [-7.02, 1.64, 40.16], [-0.41, 0.82, 38.85], [-7.84, 3.29, 37.99], [-0.64, 0.74, 36.02], [-7.82, 3.38, 35.19], [-1.23, 2.49, 33.84], [-7.04, 1.64, 33.99], [-0.35, 0.77, 32.61], [-8.1, 4.06, 31.02], [-5.24, 2.58, 48.54], [-4.64, 4.88, 47.73], [-6.22, 4.11, 46.42], [-3.74, 3.29, 46.41], [-5.41, 2.45, 45.11], [-4.52, 4.95, 44.24], [-5.37, 2.46, 42.32], [-4.54, 4.95, 41.47], [-6.19, 4.12, 40.16], [-3.71, 3.29, 40.16], [-5.37, 2.47, 38.85], [-4.54, 4.94, 37.99], [-5.35, 2.58, 36.02], [-4.58, 4.86, 35.2], [-6.2, 4.12, 33.83], [-3.73, 3.28, 33.82], [-5.36, 2.34, 32.59], [-4.29, 4.18, 31.02], [-3.58, 7.54, 48.54], [-2.99, 1.58, 47.73], [-4.57, 0.81, 46.42], [-2.09, 8.24, 46.41], [-3.76, 7.41, 45.11], [-2.86, 1.65, 44.24], [-3.72, 7.42, 42.32], [-2.89, 1.64, 41.47], [-4.54, 0.81, 40.16], [-2.06, 8.25, 40.16], [-3.71, 7.42, 38.85], [-2.89, 1.64, 37.99], [-3.49, 7.48, 36.02], [-2.82, 1.65, 35.24], [-4.56, 0.79, 33.98], [-2.07, 8.25, 33.82], [-3.77, 7.46, 32.61], [-3.32, 1.38, 31.79]], "relaxed_positions_A": [[-8.26, 6.2, 7.46], [-1.87, 6.2, 8.75], [-0.0, 3.93, 8.5], [-2.26, 2.07, 8.74], [-0.0, 0.21, 8.49], [-2.07, 4.13, 10.09], [-6.19, 4.13, 10.09], [-8.26, 0.0, 11.5], [-2.07, 2.06, 11.57], [-8.26, 4.13, 11.5], [-2.06, 6.19, 11.57], [-8.26, 6.19, 12.99], [-8.26, 2.06, 12.99], [-2.06, 6.19, 14.45], [0.0, 4.13, 14.45], [-2.06, 2.06, 14.45], [0.0, 0.0, 14.45], [-2.06, 4.13, 15.91], [-6.19, 4.13, 15.91], [0.0, 0.0, 17.37], [-2.06, 2.06, 17.37], [0.0, 4.13, 17.37], [-2.06, 6.19, 17.37], [0.0, 6.19, 18.83], [0.0, 2.06, 18.83], [-6.19, 2.06, 20.29], [0.0, 4.13, 20.29], [-2.06, 2.06, 20.29], [0.0, 0.0, 20.29], [-2.06, 4.13, 21.75], [-6.19, 4.13, 21.75], [0.0, 0.0, 23.21], [-2.06, 2.06, 23.21], [0.0, 4.13, 23.21], [-6.19, 2.06, 23.21], [0.0, 6.19, 24.67], [0.0, 2.06, 24.67], [-6.2, 2.06, 26.14], [-8.25, 4.13, 26.12], [-6.19, 6.2, 26.14], [-0.0, 8.25, 26.12], [-2.06, 4.13, 27.56], [-6.19, 4.13, 27.6], [-0.03, 0.03, 29.03], [-2.15, 2.08, 29.07], [-8.25, 4.09, 29.04], [-6.11, 2.03, 29.08], [-0.02, 1.99, 30.29], [-4.13, 2.07, 7.46], [-6.0, 2.07, 8.75], [-4.13, 8.06, 8.5], [-6.39, 6.2, 8.74], [-4.13, 4.34, 8.49], [-6.19, 0.0, 10.09], [-2.07, 0.0, 10.09], [-4.13, 4.13, 11.5], [-6.2, 6.19, 11.57], [-4.13, 0.0, 11.5], [-6.19, 2.06, 11.57], [-4.13, 2.06, 12.99], [-4.13, 6.19, 12.99], [-6.19, 2.06, 14.45], [-4.13, 0.0, 14.45], [-6.19, 6.19, 14.45], [-4.13, 4.13, 14.45], [-6.19, 0.0, 15.91], [-2.06, 0.0, 15.91], [-4.13, 4.13, 17.37], [-6.19, 6.19, 17.37], [-4.13, 0.0, 17.37], [-6.19, 2.06, 17.37], [-4.13, 2.06, 18.83], [-4.13, 6.19, 18.83], [-2.06, 6.19, 20.29], [-4.13, 0.0, 20.29], [-6.19, 6.19, 20.29], [-4.13, 4.13, 20.29], [-6.19, 0.0, 21.75], [-2.06, 0.0, 21.75], [-4.13, 4.13, 23.21], [-6.19, 6.19, 23.21], [-4.13, 0.0, 23.21], [-2.06, 6.19, 23.21], [-4.13, 2.06, 24.67], [-4.13, 6.19, 24.67], [-2.08, 6.19, 26.13], [-4.13, 8.26, 26.12], [-2.05, 2.06, 26.13], [-4.13, 4.12, 26.12], [-6.19, -0.0, 27.56], [-2.06, 0.0, 27.57], [-4.14, 4.17, 29.04], [-6.28, 6.23, 29.08], [-4.1, 8.23, 29.04], [-1.97, 6.18, 29.07], [-4.11, 6.26, 30.29], [-1.94, 4.23, 48.5], [-1.34, 6.53, 47.69], [-2.92, 5.76, 46.38], [-0.44, 4.93, 46.37], [-2.11, 4.1, 45.07], [-1.22, 6.6, 44.2], [-2.07, 4.11, 42.28], [-1.24, 6.59, 41.43], [-2.89, 5.77, 40.12], [-0.41, 4.94, 40.12], [-2.07, 4.12, 38.81], [-1.24, 6.59, 37.95], [-2.06, 4.11, 36.0], [-1.28, 6.61, 35.17], [-2.9, 5.73, 33.82], [-0.41, 4.96, 33.79], [-2.06, 4.12, 32.55], [-0.7, 6.94, 31.66], [-6.89, 5.88, 48.5], [-6.29, 8.18, 47.69], [-7.88, 7.41, 46.38], [-5.39, 6.59, 46.37], [-7.07, 5.75, 45.07], [-6.17, 8.25, 44.2], [-7.02, 5.76, 42.28], [-6.19, 8.25, 41.43], [-7.85, 7.42, 40.12], [-5.37, 6.59, 40.12], [-7.02, 5.77, 38.81], [-6.19, 8.24, 37.95], [-7.07, 5.69, 36.06], [-6.19, 8.25, 35.23], [-7.82, 7.44, 33.96], [-5.35, 6.58, 33.99], [-7.0, 5.9, 32.57], [-6.2, 8.24, 31.97], [-0.28, 0.93, 48.5], [-7.95, 3.22, 47.69], [-1.27, 2.46, 46.38], [-7.05, 1.63, 46.37], [-0.46, 0.8, 45.07], [-7.82, 3.3, 44.2], [-0.42, 0.81, 42.28], [-7.84, 3.29, 41.43], [-1.24, 2.46, 40.12], [-7.02, 1.64, 40.12], [-0.41, 0.81, 38.81], [-7.84, 3.29, 37.95], [-0.58, 0.76, 36.04], [-7.84, 3.37, 35.17], [-1.23, 2.5, 33.82], [-7.04, 1.65, 33.98], [-0.36, 0.81, 32.54], [-8.09, 4.0, 31.08], [-5.24, 2.58, 48.5], [-4.64, 4.88, 47.69], [-6.23, 4.11, 46.38], [-3.74, 3.28, 46.37], [-5.42, 2.45, 45.07], [-4.52, 4.95, 44.2], [-5.37, 2.46, 42.28], [-4.54, 4.94, 41.43], [-6.2, 4.12, 40.12], [-3.72, 3.29, 40.12], [-5.37, 2.46, 38.81], [-4.54, 4.94, 37.95], [-5.32, 2.54, 36.05], [-4.55, 4.86, 35.17], [-6.19, 4.11, 33.84], [-3.72, 3.26, 33.79], [-5.4, 2.33, 32.56], [-4.3, 4.25, 31.08], [-3.59, 7.53, 48.5], [-2.99, 1.57, 47.69], [-4.58, 0.81, 46.38], [-2.09, 8.24, 46.37], [-3.77, 7.41, 45.07], [-2.87, 1.65, 44.2], [-3.72, 7.42, 42.28], [-2.89, 1.64, 41.43], [-4.54, 0.81, 40.12], [-2.07, 8.24, 40.12], [-3.72, 7.42, 38.81], [-2.89, 1.64, 37.95], [-3.56, 7.48, 36.04], [-2.85, 1.63, 35.17], [-4.56, 0.79, 33.95], [-2.07, 8.25, 33.79], [-3.78, 7.42, 32.54], [-3.46, 1.27, 31.62]], "largest_force_eV_per_A": 0.068}, "notes_on_the_results": {"warnings": ["Alone, the slab of TiCoSb has states deep in its gap, as a face that isn't fully reconstructed does. Its bare levels, the dipole and the work may therefore be far from a real surface's, and so may the line-up where the crystals hardly bond.", "The comparison with measurements had no search of the whole zone, and took every spin–orbit shift from r²SCAN, so it doesn't test how the edges of BiOF are found here."]}, "run_times": ["structure search with the learned potential PET-MAD and D3 (186 atoms): 594 s on 16 vCPUs (AMD EPYC).", "r²SCAN+rVV10 potentials and edges of a bulk crystal in our DFT code, 2 runs (3 to 6 atoms): 4 to 10 s each on 16 vCPUs (AMD EPYC, Intel Xeon).", "HSE06 band edges of a bulk crystal in our DFT code, 2 runs (3 to 6 atoms): 6 to 9 s each on 16 vCPUs (AMD EPYC).", "r²SCAN+rVV10 relaxation of a slab in our DFT code, 3 runs (90 to 186 atoms): 53 to 718 s each on 16 vCPUs (AMD EPYC, Intel Xeon).", "r²SCAN+rVV10 single point of a slab in our DFT code (186 atoms): 408 s on 60 vCPUs (Intel Xeon).", "r²SCAN+rVV10 single point of a slab in our DFT code, 2 runs (90 to 96 atoms): 114 to 200 s each on 16 vCPUs (Intel Xeon).", "HSE06 band edges of TiCoSb, at listed points and over the zone, in our DFT code (3 atoms): 13 s on 16 vCPUs (AMD EPYC).", "HSE06 band edges of BiOF, at listed points and over the zone, in our DFT code (6 atoms): 12 s on 16 vCPUs (AMD EPYC).", "HSE06 band edges of BiOF over the zone, without and with spin–orbit coupling, each started from r²SCAN, in our DFT code (6 atoms): 38 s on 16 vCPUs (Intel Xeon)."]}